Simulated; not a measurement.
{"material": "amorphous Si₆₇Al₃₃ oxide", "family": "silicate, aluminate and oxynitride glasses", "design": {"Al": 33, "Mg": 0, "Sr": 0, "La": 0, "Y": 0, "Sc": 0, "Ta": 0, "Ti": 0, "nitrogen": 0}, "nominal_atomic_percent": {"Si": 23.63, "Al": 11.64, "O": 64.73}, "method": "One small cell of this glass, which a learned potential quenched from the melt. r²SCAN in the DFT code relaxed the atoms without spin, in a cell whose volume the potential had set, and HSE06 was run on the result. A gap lies between a cell's highest filled and lowest empty levels at Γ, so tail and defect states count. The formation energy is from the elements' crystals and O₂ and N₂ molecules, with no correction. The quench is many orders of magnitude faster than any real melt's, and the glass has no hydrogen or pores, so a deposited film may be denser or lighter. This composition may crystallise or unmix when it is really melted.", "check_against_measurements": "None of these values has been checked against measurements.", "atoms_in_the_cell": {"Al": 10, "O": 53, "Si": 19}, "shows_crystalline_order": false, "formation_energy_ev_per_atom": -2.961, "r2scan_gap_ev": 4.792, "hse06_gap_ev": 5.905, "relaxation": {"converged": true, "steps": 5, "energy_change_ev": -0.1, "largest_force_left_ev_per_angstrom": 0.06}, "structure_from_the_learned_potential": {"cubic_cell_side_angstrom": 10.506, "positions_angstrom": {"Al": [[8.906, 5.031, 8.562], [4.587, 8.287, 8.731], [2.152, 7.131, 5.974], [2.746, 0.927, 4.174], [7.925, 1.585, 5.554], [1.523, 9.076, 8.907], [1.31, 4.141, 7.034], [6.636, 4.068, 6.231], [5.474, 2.248, 7.923], [10.207, 0.584, 2.924]], "O": [[4.258, 5.064, 3.956], [5.074, 7.697, 3.939], [5.39, 4.112, 7.543], [2.947, 8.274, 9.782], [7.714, 4.231, 2.192], [2.328, 0.563, 5.788], [0.925, 5.875, 6.463], [2.389, 10.414, 8.349], [8.535, 0.684, 3.83], [10.099, 3.817, 7.94], [6.152, 9.879, 2.953], [9.867, 6.473, 8.593], [1.187, 8.086, 7.369], [7.916, 5.198, 6.999], [6.925, 7.829, 6.183], [5.713, 9.143, 9.743], [6.969, 10.295, 5.422], [9.741, 1.474, 9.205], [1.032, 1.651, 3.548], [7.707, 3.368, 4.789], [7.396, 9.882, 7.865], [6.24, 5.665, 5.359], [9.993, 0.772, 1.239], [4.251, 3.775, 1.751], [1.296, 2.184, 7.632], [1.811, 8.087, 1.701], [10.333, 7.07, 2.925], [5.922, 5.605, 0.856], [2.763, 4.691, 7.771], [3.791, 6.645, 5.999], [3.884, 1.883, 7.489], [6.67, 2.292, 6.61], [1.159, 3.514, 5.439], [0.382, 9.596, 3.362], [1.968, 4.094, 3.003], [9.367, 1.61, 6.528], [8.377, 5.883, 4.194], [4.311, 4.247, 9.766], [3.708, 2.378, 3.933], [8.067, 10.288, 10.33], [4.661, 6.551, 8.534], [9.271, 7.245, 6.136], [3.361, 6.144, 0.85], [8.139, 4.881, 10.097], [4.947, 9.132, 7.175], [1.869, 7.705, 4.403], [0.101, 9.534, 9.766], [4.373, 8.491, 1.55], [9.922, 3.733, 3.437], [8.093, 6.705, 1.653], [6.138, 1.288, 9.203], [3.59, 10.057, 3.519], [8.179, 8.465, 3.717]], "Si": [[7.791, 6.495, 5.911], [3.125, 7.743, 0.864], [4.795, 6.333, 4.799], [8.758, 7.123, 3.043], [4.22, 5.019, 8.323], [0.903, 3.284, 3.906], [1.028, 8.164, 3.132], [6.768, 10.301, 9.349], [6.469, 9.268, 6.705], [4.461, 4.957, 0.682], [8.423, 4.238, 3.623], [7.491, 5.331, 0.979], [10.444, 6.976, 7.206], [9.638, 0.219, 10.28], [4.723, 9.046, 3.033], [7.465, 9.906, 3.859], [2.538, 1.072, 7.279], [3.568, 3.795, 3.21], [10.149, 2.139, 7.813]]}}, "structure_relaxed_by_dft": {"cubic_cell_side_angstrom": 10.506, "positions_angstrom": {"Al": [[8.934, 5.026, 8.583], [4.609, 8.288, 8.747], [2.159, 7.14, 5.963], [2.735, 0.92, 4.171], [7.937, 1.583, 5.567], [1.522, 9.096, 8.916], [1.331, 4.128, 7.027], [6.628, 4.066, 6.255], [5.46, 2.228, 7.93], [10.217, 0.588, 2.915]], "O": [[4.223, 5.062, 3.999], [5.051, 7.689, 3.925], [5.395, 4.101, 7.567], [2.948, 8.281, 9.777], [7.694, 4.242, 2.192], [2.282, 0.537, 5.772], [0.938, 5.877, 6.46], [2.392, 10.416, 8.333], [8.519, 0.685, 3.835], [10.1, 3.803, 7.952], [6.132, 9.893, 2.957], [9.891, 6.464, 8.607], [1.179, 8.088, 7.372], [7.923, 5.196, 7.007], [6.925, 7.816, 6.169], [5.732, 9.146, 9.746], [6.955, 10.287, 5.427], [9.759, 1.436, 9.184], [1.021, 1.671, 3.534], [7.692, 3.386, 4.785], [7.412, 9.871, 7.872], [6.234, 5.661, 5.375], [9.992, 0.762, 1.238], [4.257, 3.793, 1.775], [1.313, 2.193, 7.615], [1.803, 8.1, 1.691], [10.333, 7.084, 2.937], [5.914, 5.625, 0.852], [2.777, 4.687, 7.773], [3.799, 6.668, 6.019], [3.897, 1.856, 7.418], [6.674, 2.29, 6.612], [1.159, 3.525, 5.422], [0.39, 9.603, 3.365], [1.96, 4.116, 2.991], [9.383, 1.615, 6.519], [8.365, 5.905, 4.185], [4.31, 4.234, 9.782], [3.679, 2.386, 3.952], [8.072, 10.28, 10.339], [4.674, 6.547, 8.565], [9.276, 7.236, 6.159], [3.36, 6.15, 0.841], [8.124, 4.865, 10.092], [4.953, 9.128, 7.184], [1.89, 7.701, 4.386], [0.099, 9.511, 9.779], [4.373, 8.484, 1.542], [9.909, 3.745, 3.434], [8.111, 6.704, 1.633], [6.15, 1.278, 9.191], [3.563, 10.039, 3.508], [8.184, 8.493, 3.671]], "Si": [[7.8, 6.49, 5.913], [3.119, 7.746, 0.853], [4.783, 6.342, 4.806], [8.764, 7.139, 3.025], [4.226, 5.015, 8.348], [0.9, 3.3, 3.893], [1.038, 8.172, 3.126], [6.781, 10.303, 9.359], [6.478, 9.26, 6.72], [4.453, 4.959, 0.692], [8.411, 4.247, 3.619], [7.48, 5.336, 0.974], [10.462, 6.958, 7.22], [9.639, 0.204, 10.28], [4.709, 9.045, 3.019], [7.444, 9.915, 3.865], [2.538, 1.062, 7.249], [3.55, 3.802, 3.22], [10.176, 2.129, 7.814]]}}, "run_times": ["a learned potential's quench at 7 K/ps in LAMMPS, 4 melts to a run, 4 runs (397 atoms): 6,862 to 6,905 s each on 4 vCPUs (AMD EPYC).", "a learned potential's quench of 6 small cells in LAMMPS (82 atoms): 236 s on 4 vCPUs (AMD EPYC).", "r²SCAN relaxation, 6 runs (77 to 82 atoms): 14 to 37 s each on 16 vCPUs (AMD EPYC, Intel Xeon).", "r²SCAN single point, 6 runs (77 to 82 atoms): 8 to 21 s each on 16 vCPUs (AMD EPYC, Intel Xeon).", "HSE06 single point, 6 runs (77 to 82 atoms): 16 to 22 s each on 16 vCPUs (AMD EPYC, Intel Xeon)."]}